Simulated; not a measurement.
{"property": "local vibrational modes of a defect", "host": "4H-SiC", "formula": "SiC", "defect": "Be on a site of Si paired with an interstitial H", "symbol": "Be_Si–H_i", "charge": "-1", "space_group_of_the_host": "P6_3mc", "series": ["Local modes of an interstitial H paired with another defect, in 4H-SiC", "Local modes of Be_Si–H_i in 4H-SiC, by charge", "Local modes of Be_Si–H_i(-1) across hosts"], "method": "Every value is calculated by DFT, and not measured, in the plane-wave PAW program VASP 6.6.1, and is in the meta-GGA r²SCAN unless it's under another method's name. The cell has 96 sites, on the lattice of r²SCAN in our DFT code, with one mean-value k-point, a cutoff of 500 eV and the PAW files Be, C_GW_new, H_GW and Si. Its charge has a uniform background, and its forces no correction for that. Each run began with a rough one in PBEsol, from neutral atoms, whose mismatch in charge can set off a BRMIX warning there. The form and spin that it starts from were the lowest at this charge in HSE06, in a search of many sites, shapes and spins in our DFT code, on an earlier build, in which this charge is stable for some Fermi levels. That leaves out states whose carrier spreads into the host's bands. Such a search misses a lower form in about 4% of cases. r²SCAN relaxed that start, and moved each light atom (H#1 and Be#2) by ±0.02 Å along three axes. The other force constants began as the perfect supercell's in r²SCAN, with guessed springs for new bonds. Those that a local mode needs were then calculated, by further moves along it, until at least 95% of it lay along calculated moves. That analysis is by our own code. To compare methods, the screened hybrid HSE06 and the GGAs PBEsol and RPBE were each set to relax the defect in that cell, and to move it there along the highest of those modes, up to three (only the highest of a degenerate set), allowing for a small change in their shape. All keep that one lattice. Each method's own would change its values. A stretch's anharmonic levels solve Schrödinger's equation on r²SCAN's curve along that mode alone. That leaves out its coupling to bends, rotation and the neighbours' own motion, which matters most for H between two atoms or in a strong hydrogen bond. There is no dispersion term, spin–orbit coupling, temperature or zero-point expansion of the lattice.", "lab_check": "For modes of H, r²SCAN passed a check against 43 measured lines, mostly stretches, in Si, Ge, III–V and II–VI compounds and oxides. Taking the anharmonic fundamental where one is given, it was 3.3% off on average and 12% at worst, and its changes between defects in one host were 15% off, with the right sign in all 61 that were over 3%. Ten of those stretches have only a harmonic value, which was 5% too high on average. With the same anharmonic shifts, HSE06 was about 4% off (mostly too high), PBEsol 6% (mostly too low) and RPBE 3%. For modes of heavier atoms, r²SCAN passed a check against 45 measured lines in semiconductors, with none in an oxide. It found no mode for one. Its harmonic values of the rest were 2.0% off on average and 9% at worst, and its changes between defects in one host were 8% off, with the right sign in 269 of the 270 that were over 3%. HSE06 was about 2% off, and PBEsol and RPBE 3 to 4% too low. Over both H and heavier atoms, 45 isotope shifts were 4.6% off. Most of the measured lines were read in abstracts, reviews and tables, and no mode in a gap of the host's bands was among them.", "known_error": "In 95 defects in oxides, nitrides and other crystals with wide gaps, a cell of about twice this size changed local modes by 0.5% on average and 2.6% at most, but for one that relaxed otherwise. A 2×2×2 k-mesh changed those of about 120 defects by 0.2% on average and 3% at most. Harder PAW files at 950 eV changed 115 defects' modes by 0.5% on average and 7% at most. Moving every atom changed three defects' by at most 0.2%. A mode near a band's edge can count as local in one cell and not in another, and one can be missed if it's weakly localised, above all in a gap, or if it lies mostly on a displaced neighbour. Under 1,000 cm⁻¹ HSE06's values, which come from its forces, are now and then rough. ", "definitions": "A local mode here lies outside the perfect crystal's phonon bands (over 1% above their top, or in a gap and 2.5% clear of them), and has at least 30% of its kinetic energy on the light atoms and their neighbours. The defect's other atoms may have modes of their own, which are given apart, and only where they were calculated and lie over 2% above the bands. The point group is that of the atoms within about 3 Å of the defect, to 0.05 Å. Modes that it makes degenerate are given as one, at their mean, since the cell's shape and its k-points can split them, and can lower the point group too. Wavenumbers are harmonic unless they're called anharmonic, and are for each element's commonest isotope. Whether a mode shows in infrared absorption or Raman scattering isn't calculated. A light atom's force constants and own wavenumbers are with every other atom held, along its three principal axes, and aren't lines of a spectrum. Its quartiles are those of the wavenumbers among which its kinetic energy along that axis is shared once all atoms move. Inside the host's bands these are rough, since they rest mostly on the perfect crystal's force constants, and are no sharp lines. A small v is a vacancy.", "notes": ["PBEsol has no value for a mode that may mix strongly with others in that method, or that it found unstable."], "structure_in_r²SCAN": {"shape": "One H lies between the sites, with 1 C at 1.08 Å. One Be lies 0.51 Å from a 4-fold site of Si, with 1 H at 1.57 Å and 3 C at 1.79 to 1.80 Å. Those two atoms are 1.57 Å apart.", "point_group": "within 0.15 Å of C3v", "atoms_Å": {"H#1": "0.000 0.000 0.000", "Be#2": "-0.023 -0.039 -1.565", "C#3": "-0.020 -0.031 1.075", "C#4": "-0.023 -1.821 -1.721", "C#5": "-1.571 0.856 -1.722", "C#6": "1.525 0.857 -1.722", "Si#7": "-0.022 -1.837 1.504", "Si#8": "1.544 0.870 1.512"}, "largest_force_left_eV/Å": 0.007}, "electrons_in_r²SCAN": {"net_spin_μB": 0, "least_gap_within_one_spin_at_the_k_point_eV": 2.99, "energies_of_other_net_spins_above_it_unrelaxed_eV": {"2 μB": 2.98}}, "top_of_the_host's_phonon_bands_in_r²SCAN": "956 cm⁻¹, from the force constants of a perfect cell of 160 sites. Those lack the long-range field of the longest longitudinal optical waves, which may lie higher, or in a gap. Without that field a gap among the optical bands can also close, and a mode in it then isn't listed.", "local_modes": [{"r²SCAN_wavenumber_cm⁻¹": 3325, "degeneracy": 1, "lies": "248% above the host's phonon bands", "motion": "It mainly stretches C#3–H#1.", "shares_of_its_kinetic_energy": {"H#1": 0.94, "C#3": 0.06}, "moves_for_a_longest_of_1": {"H#1": "0.01 0.02 -1.00", "C#3": "0.00 0.00 0.07"}, "changes_of_bonds_with_those_moves": {"H#1–C#3": 1.07, "H#1–Be#2": -1.01}, "direction_of_H#1's_move": "1° from the c axis", "isotopes_in_r²SCAN": [{"change": "D in place of H at H#1", "wavenumber_cm⁻¹": 2420, "shift_cm⁻¹": -904.7, "ratio_of_H's_to_D's": 1.374}, {"change": "¹³C in place of ¹²C at C#3", "wavenumber_cm⁻¹": 3317, "shift_cm⁻¹": -7.2}], "anharmonic_in_r²SCAN": {"fundamental_cm⁻¹": "not given, as the stretch pulls on the neighbours too hard for one coordinate to describe it, which makes its harmonic value rough too", "change_in_C#3–H#1_in_Å_and_energy_in_eV": ["-0.266 2.235", "-0.133 0.422", "0.000 0.000", "0.133 0.272", "0.266 0.925", "0.398 1.864"]}, "by_method_cm⁻¹": {"r²SCAN": 3325, "HSE06": 3355, "PBEsol": 3078, "RPBE": 3268}, "methods'_range_as_%_of_their_mean": 8.5}, {"r²SCAN_wavenumber_cm⁻¹": 715, "degeneracy": 1, "lies": "in the gap between the host's phonon bands, from 627 to 740 cm⁻¹", "motion": "It's mostly a motion of other atoms, with under a tenth of its kinetic energy on H#1 and Be#2.", "shares_of_its_kinetic_energy": {"C#6": 0.22, "C#5": 0.21, "C#4": 0.18}, "moves_for_a_longest_of_1": {"H#1": "-0.02 -0.12 0.13", "Be#2": "-0.01 -0.09 0.20", "C#3": "0.01 0.00 0.20", "C#4": "0.01 -0.81 -0.40", "C#5": "-0.76 0.43 -0.44", "C#6": "0.78 0.42 -0.47"}, "changes_of_bonds_with_those_moves": {"Be#2–C#4": 0.78, "Be#2–C#5": 0.96, "Be#2–C#6": 0.99}, "by_method_cm⁻¹": {"r²SCAN": 715, "HSE06": 719, "PBEsol": 700, "RPBE": 710}, "methods'_range_as_%_of_their_mean": 2.7}, {"r²SCAN_wavenumber_cm⁻¹": 680, "degeneracy": 1, "lies": "in the gap between the host's phonon bands, from 627 to 740 cm⁻¹", "shares_of_its_kinetic_energy": {"C#3": 0.48, "Be#2": 0.09, "Si#8": 0.08, "H#1": 0.05, "Si#7": 0.03}, "moves_for_a_longest_of_1": {"H#1": "0.33 0.57 0.75", "Be#2": "0.01 0.02 -0.45", "C#3": "0.02 0.05 0.91", "C#4": "0.00 0.16 0.08", "C#5": "0.07 -0.05 0.05", "Si#7": "0.00 0.11 -0.10", "Si#8": "-0.14 -0.08 -0.18"}, "changes_of_bonds_with_those_moves": {"H#1–C#3": 0.18, "H#1–Be#2": 1.23, "Be#2–C#4": -0.19, "Be#2–C#5": -0.13}, "isotopes_in_r²SCAN": [{"change": "D in place of H at H#1", "wavenumber_cm⁻¹": 669, "shift_cm⁻¹": -11.5, "ratio_of_H's_to_D's": 1.017}, {"change": "¹³C in place of ¹²C at C#3", "wavenumber_cm⁻¹": 668, "shift_cm⁻¹": -12.4}], "by_method_cm⁻¹": {"r²SCAN": 680, "HSE06": 680, "RPBE": 671}, "methods'_range_as_%_of_their_mean": 1.3}, {"r²SCAN_wavenumber_cm⁻¹": 647, "degeneracy": 1, "lies": "in the gap between the host's phonon bands, from 627 to 740 cm⁻¹", "shares_of_its_kinetic_energy": {"H#1": 0.11, "Be#2": 0.07, "Si#7": 0.07, "C#4": 0.07, "C#3": 0.03, "C#6": 0.03, "C#5": 0.02}, "moves_for_a_longest_of_1": {"H#1": "0.00 -1.00 0.09", "Be#2": "0.00 -0.27 0.01", "C#3": "0.00 -0.05 0.13", "C#4": "0.00 -0.22 -0.07", "C#5": "0.10 -0.08 0.05", "C#6": "-0.11 -0.08 0.05", "Si#7": "0.00 0.07 -0.14"}, "isotopes_in_r²SCAN": [{"change": "D in place of H at H#1", "no_value": "It then mixes with other modes, or no longer counts as local."}]}], "light_atoms_in_r²SCAN": [{"atom": "H#1", "neighbours_Å": {"C#3": 1.075, "Be#2": 1.566}, "angle_between_them_°": 176, "principal_axes": [{"axis": "-0.01 -0.02 1.00", "force_constant_eV/Å²": 38.7, "own_wavenumber_cm⁻¹": 3232, "quartiles_cm⁻¹": [3320, 3320, 3320]}, {"axis": "0.05 1.00 0.02", "force_constant_eV/Å²": 0.86, "own_wavenumber_cm⁻¹": 481, "quartiles_cm⁻¹": [90, 500, 600]}, {"axis": "1.00 -0.05 0.01", "force_constant_eV/Å²": 0.78, "own_wavenumber_cm⁻¹": 458, "quartiles_cm⁻¹": [50, 450, 590]}], "harmonic_zero_point_energy_saved_by_D_meV": 71}, {"atom": "Be#2", "neighbours_Å": {"H#1": 1.566, "C#4": 1.789, "C#5": 1.795, "C#6": 1.796}, "principal_axes": [{"axis": "-0.01 -1.00 -0.04", "force_constant_eV/Å²": 13.9, "own_wavenumber_cm⁻¹": 647, "quartiles_cm⁻¹": [450, 650, 760]}, {"axis": "1.00 -0.02 0.03", "force_constant_eV/Å²": 13.5, "own_wavenumber_cm⁻¹": 639, "quartiles_cm⁻¹": [450, 640, 750]}, {"axis": "-0.03 -0.04 1.00", "force_constant_eV/Å²": 10.5, "own_wavenumber_cm⁻¹": 563, "quartiles_cm⁻¹": [450, 560, 610]}]}], "bonds_by_method_Å": {"H#1–C#3": {"r²SCAN": 1.075, "HSE06": 1.075, "PBEsol": 1.099, "RPBE": 1.082}, "Be#2–H#1": {"r²SCAN": 1.566, "HSE06": 1.567, "PBEsol": 1.565, "RPBE": 1.559}}, "host_crystal": {"primitive_cell_Å": ["3.0779 0.0000 0.0000", "-1.5390 2.6655 0.0000", "0.0000 0.0000 10.0772"], "supercell_matrices": {"96 sites": [[4, 2, 0], [-2, 2, 0], [1, 2, 1]]}}, "run_times": ["r²SCAN relaxation, force constants and local modes, in VASP, in the small cell (97 atoms): 5,815 s on 16 vCPUs (AMD EPYC).", "HSE06 relaxation and displacements, in VASP, in the small cell (97 atoms): 1,022 s on 32 vCPUs (AMD EPYC).", "PBEsol relaxation and displacements, in VASP, in the small cell (97 atoms): 418 s on 16 vCPUs (AMD EPYC).", "RPBE relaxation and displacements, in VASP, in the small cell (97 atoms): 359 s on 16 vCPUs (AMD EPYC).", "r²SCAN single point at another spin, in VASP, in the small cell (97 atoms): 119 s on 16 vCPUs (AMD EPYC)."]}